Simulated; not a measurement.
{"material": "Cmcm ScSi(010) on Pca2₁ Bi₂WO₆(010)", "family": "metals on semiconductors and insulators", "design": {"substrate": "Bi2WO6", "film": "ScSi", "fit": 1}, "method": "Our DFT code. r²SCAN+rVV10 with PAW at 480 eV and a dipole correction, on two stoichiometric slabs that meet at one interface, in vacuum. A metal's slab is about 12 Å thick, and another's about 18 to 22 Å, or less in the densest crystals. The learned potential PET-MAD, with D3, thins the strained film, relaxes each slab's far face, and searches the placings of a few stored endings. It moves a magnetic metal, and some other magnets, only as a whole, and those thin as a usual metal does. For up to three pairs of endings, DFT then relaxes up to 6 Å on each side of the interface, with the rest of the film rigid, and the same atoms of each slab alone. The values are those of the pair with the highest work of separation less the cost of its two cuts, which is the potential's less what the bare slabs gain in DFT. Band edges are the unstrained bulk crystals' in HSE06, plus spin–orbit shifts from r²SCAN in VASP where an element is as heavy as Cu (in a magnet, only with Se, Br, Te or I). They are lined up by the atoms' potentials in each slab's middle, and followed to the interface along any field there. Where a metal's carriers enter r²SCAN's own bands, they are read just behind the relaxed atoms. The crystals were relaxed once beforehand in VASP's r²SCAN+rVV10, and PET-MAD ranked their faces.", "check_against_measurements": {"summary": "The barriers were compared with published measurements on 249 pairs, whatever face was measured and with a pair's two barriers related by its measured gap, and were 0.45 eV off for electrons and 0.53 for holes (root mean square), with the largest misses on wide gaps. Their differences between two substrates under one metal beat predicting none, though for electrons only narrowly without the gaps of over 5 eV, but those between two metals on one substrate didn't: they were 0.44 eV off against 0.38, though 70% of those measured at 0.2 eV or more had the right sign. The works were compared with those of 62 pairs, mostly from liquid drops on ceramics or glass and then raised by 28% (the median by which the solid metals' calculated surface energies exceed their liquids' measured surface tensions), and were 0.76 J/m² too high on average, most of all on nitrides, SiC and diamond, and their differences were worse than predicting none (1.04 against 0.54 J/m²). The dipole is unchecked. Where two metals' barriers were calculated to differ by 0.65 eV or more, the measured difference was typically a third of that, so a ranking of metals is the calculation's, and may not hold in real contacts. The 25 electron barriers that were calculated at 0.6 eV or less, with 1.5 eV or more for holes, were 0.5 eV too low on average. About a fifth of the library was added after this comparison: most of its magnets, ordered alloys and semimetals, every crystal of over 24 atoms, and those with Pr, Nd or a noble gas. Eleven electron barriers with those metals, seven of them Cr's, were then 0.77 eV off, or 0.43 without Cr on BN, which was 2.2 eV too low. Three more were stopped unfinished.", "properties": {"electron barrier": {"bar": "missed, with an error in a change of substrate of 0.63 eV, against a bar of 0.40 and 1.31 for predicting no change", "least_change_taken_as_resolved": "0.65 eV"}, "hole barrier": {"bar": "missed, with an error in a change of substrate of 0.80 eV, against a bar of 0.40 and 1.71 for predicting no change", "least_change_taken_as_resolved": "0.8 eV"}}, "failed": {"a barrier's change between two metals on one substrate": "an error of 0.44 eV, against a bar of 0.40 and 0.38 for predicting no change", "work of separation": "an error in a change of 1.04 J/m², against a bar of 0.45 and 0.54 for predicting no change"}}, "known_limit": "Against measurements of liquid metals on crystals with a gap, this method's works of separation did worse than predicting no change. They are those of ideal, clean faces, and can be many times the measured ones, above all on diamond, SiC and nitrides.", "no_result": "The band edges of bulk Bi₂WO₆ couldn't be calculated, so no DFT was run on the interface. The electrons did not reach self-consistency.", "run_times": ["structure search with the learned potential PET-MAD and D3 (96 atoms): 224 s on 16 vCPUs (Intel Xeon).", "r²SCAN+rVV10 potentials and edges of a bulk crystal in our DFT code (36 atoms): 12 s on 16 vCPUs (AMD EPYC).", "HSE06 band edges of a bulk crystal in our DFT code (36 atoms): 23 s on 60 vCPUs (AMD EPYC).", "a step, with no result: 843 s on 16 vCPUs (AMD EPYC)."]}